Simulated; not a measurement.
{"formula": "Mn3Pt12Si", "space_group": "P4/mmm", "property": "plasma frequency and Fermi velocity", "method": {"name": "r²SCAN", "program": "The DFT code and BoltzTraP2 26.3.1", "known_error": "In our tests on 28 metals, its plasma frequencies missed the measured ones by 13% in the median and were mostly too high, most of all in the magnets Fe and FeSn, at 1.7 and 2.6 times the measured."}, "notes": ["BoltzTraP2 interpolated the bands from 10584 irreducible k-points. The sums over the Fermi surface are at 300 K, without spin–orbit coupling. The plasma frequency is Drude's, unscreened. All electrons are taken to have one mean free path λ, which isn't calculated. Correlations that make electrons heavier are left out.", "These are the figures of the magnetic order that is given, and can change much with that order.", "The remaining notes are on the crystal's structure and ground state.", "r²SCAN can give a metal moments that are too large, or that the real one lacks, and can choose the wrong order."], "caution": "The crystal's structure or ground state is in some doubt; see the notes after the results.", "values": {"plasma_frequency_eV": 4.07, "rms_fermi_velocity_1e5_m_per_s": 3.62, "resistivity_times_mean_free_path_1e-16_ohm_m2": 11.9, "lowest_plasma_frequency_eV": 3.59, "highest_plasma_frequency_eV": 4.29, "resistivity_times_mean_free_path_along_best_axis_1e-16_ohm_m2": 10.8, "resistivity_times_mean_free_path_along_worst_axis_1e-16_ohm_m2": 14.8, "spin_polarisation_of_current_percent": 10}, "structure": {"cell": {"a": 3.906, "c": 15.581}, "sites": [["Mn", "1a", 0, 0, 0], ["Mn", "2g", 0, 0, 0.2502], ["Pt", "1c", 0.5, 0.5, 0], ["Pt", "1d", 0.5, 0.5, 0.5], ["Pt", "2h", 0.5, 0.5, 0.2522], ["Pt", "4i", 0, 0.5, 0.1256], ["Pt", "4i", 0, 0.5, 0.3784], ["Si", "1b", 0, 0, 0.5]], "relaxed_in": "r²SCAN", "starting_structure": "a guess, made by putting other elements into a known structure and scaling its cell"}, "ground_state": {"method": "r²SCAN", "program": "dft", "energy_above_hull_meV_per_atom": 71, "magnetic_order": "ferromagnetic", "kind_of_order_is_decided_in_this_method": false}, "notes_on_the_results": {"notes": ["The plasma frequency is 4.29 eV in the ab plane and 3.59 along c, with a root mean square of 4.07.", "The resistivity times λ is 10.8 × 10⁻¹⁶ Ω m² in the ab plane and 14.8 along c, with a harmonic mean of 11.9.", "The mean plasma frequency is 3.02 eV for the majority spin and 2.73 eV for the minority spin, which add in squares. In these sums the two spins have 0.41 and 0.31 states per eV and atom, with root-mean-square velocities of 3.56 and 3.71 × 10⁵ m/s. With one relaxation time, the current's spin polarisation is 10%, in favour of the majority spin.", "The remaining notes are on the crystal's structure and ground state.", "The magnetic order is undecided, since the lowest states are too close to rank with confidence."]}, "run_times": {"this_property": ["r²SCAN single point with band energies, 78 runs (16 atoms, 1,152 k-points, spin-polarised): from 40 s (bands at 160 k-points) to 3.4 min (bands at 272 k-points) on 16 vCPUs, summing to 98 min.", "BoltzTraP2, band interpolation and Boltzmann transport, 5 runs (16 atoms): from 7 s (24 bands, 44 irreducible k-points) to 27 s (25 bands, 1,467 irreducible k-points) on 4 vCPUs (Intel Xeon), summing to 60 s.", "BoltzTraP2, band interpolation and Boltzmann transport, 2 runs (16 atoms, 25 bands): 83 s (3,900 irreducible k-points) and 9.3 min (10,584 irreducible k-points) on 32 vCPUs.", "Together these used 32 vCPU-hours."]}}